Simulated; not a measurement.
{"series": "Covers on the 1.17 nm (10-10) film of Ru (hcp) with both faces ending in Ru that, as cut, lies 0.78 Å above the next layer", "what_changes": "the element on its upper face, at 8.7 atoms per nm²", "about": "These values are gathered from the members' own records, and the series may have further members that aren't given here. A pair of members is compared in the methods that have both. The methods disagree on it if two put it in opposite orders, each by more than any stated margin, and it's otherwise too close to tell if one is within that margin. Signs are counted likewise. A percentage is null where the mean size is within the margin. Agreement between methods doesn't show that they're right.", "quantities": [{"quantity": "the change in the ballistic conductance along [1-210], in % of the bare film's", "methods_and_checks": ["Plane-wave DFT in VASP, for perfect, free-standing cuts through the crystal, relaxed in r²SCAN, and scaled to each other method's lattice. The cover has one atom in each repeat of the bare film, or 8.7 per nm². It's perfectly ordered, so it changes the bands but scatters nothing. Its atoms lie 2.7 Å apart, in rows that are 4.3 Å apart and run at 0° to [1-210] and 90° to [0001]. Sizes are nominal. The ballistic conductance counts the open channels at 300 K, and isn't a resistivity. It hasn't been checked against measurements."], "members": [{"member": "Cl", "note": "It has moments in r²SCAN, unlike the bulk in these runs. r²SCAN tends to overestimate a metal's moments, so they may be too large or spurious. The methods differ by over half on the largest moment, which is part of their spread. Cl atoms this close in their rows probably repel one another, so they bind more weakly than in a sparser cover, and their overlap may be much of the change in conductance.", "r²SCAN": -10.0, "PBEsol": -12.0, "RPBE": -11.0}, {"member": "F", "note": "It has moments in r²SCAN, unlike the bulk in these runs. r²SCAN tends to overestimate a metal's moments, so they may be too large or spurious. The methods differ by over half on the largest moment, which is part of their spread.", "r²SCAN": -10.0, "PBEsol": -11.0, "RPBE": -9.0}, {"member": "H", "note": "It has moments in r²SCAN, unlike the bulk in these runs. r²SCAN tends to overestimate a metal's moments, so they may be too large or spurious. The methods differ by over half on the largest moment, which is part of their spread.", "r²SCAN": -11.0, "PBEsol": -9.0, "RPBE": -10.0}, {"member": "N", "note": "It has moments in r²SCAN, unlike the bulk in these runs. r²SCAN tends to overestimate a metal's moments, so they may be too large or spurious. The methods differ by over half on the largest moment, which is part of their spread.", "r²SCAN": -15.0, "PBEsol": -14.0, "RPBE": -13.0}, {"member": "O", "note": "It has moments in r²SCAN, unlike the bulk in these runs. r²SCAN tends to overestimate a metal's moments, so they may be too large or spurious. The methods differ by over half on the largest moment, which is part of their spread.", "r²SCAN": -11.0, "PBEsol": -13.0, "RPBE": -12.0}], "agreement": {"margin": 3.0, "all methods": {"on_each_member's_sign": {"agree": 5, "disagree": 0}, "on_each_pair's_order": {"agree": 0, "disagree": 0, "too_close_to_tell": 10}}, "PBEsol against r²SCAN": {"on_each_member's_sign": {"agree": 5, "disagree": 0}, "on_each_pair's_order": {"agree": 1, "disagree": 0, "too_close_to_tell": 9}, "mean_difference": -0.4, "mean_absolute_difference_as_percent_of_the_mean_size": 14.0, "mean_absolute_difference_in_changes_between_members_as_percent_of_their_mean_size": null}, "RPBE against r²SCAN": {"on_each_member's_sign": {"agree": 5, "disagree": 0}, "on_each_pair's_order": {"agree": 1, "disagree": 0, "too_close_to_tell": 9}, "mean_difference": 0.4, "mean_absolute_difference_as_percent_of_the_mean_size": 10.5, "mean_absolute_difference_in_changes_between_members_as_percent_of_their_mean_size": null}}}, {"quantity": "the change in the ballistic conductance along [0001], in % of the bare film's", "methods_and_checks": ["Plane-wave DFT in VASP, for perfect, free-standing cuts through the crystal, relaxed in r²SCAN, and scaled to each other method's lattice. The cover has one atom in each repeat of the bare film, or 8.7 per nm². It's perfectly ordered, so it changes the bands but scatters nothing. Its atoms lie 2.7 Å apart, in rows that are 4.3 Å apart and run at 0° to [1-210] and 90° to [0001]. Sizes are nominal. The ballistic conductance counts the open channels at 300 K, and isn't a resistivity. It hasn't been checked against measurements."], "members": [{"member": "Cl", "note": "It has moments in r²SCAN, unlike the bulk in these runs. r²SCAN tends to overestimate a metal's moments, so they may be too large or spurious. The methods differ by over half on the largest moment, which is part of their spread. Cl atoms this close in their rows probably repel one another, so they bind more weakly than in a sparser cover, and their overlap may be much of the change in conductance.", "r²SCAN": -19.0, "PBEsol": -19.0, "RPBE": -16.0}, {"member": "F", "note": "It has moments in r²SCAN, unlike the bulk in these runs. r²SCAN tends to overestimate a metal's moments, so they may be too large or spurious. The methods differ by over half on the largest moment, which is part of their spread.", "r²SCAN": -20.0, "PBEsol": -18.0, "RPBE": -16.0}, {"member": "H", "note": "It has moments in r²SCAN, unlike the bulk in these runs. r²SCAN tends to overestimate a metal's moments, so they may be too large or spurious. The methods differ by over half on the largest moment, which is part of their spread.", "r²SCAN": -16.0, "PBEsol": -16.0, "RPBE": -15.0}, {"member": "N", "note": "It has moments in r²SCAN, unlike the bulk in these runs. r²SCAN tends to overestimate a metal's moments, so they may be too large or spurious. The methods differ by over half on the largest moment, which is part of their spread.", "r²SCAN": -19.0, "PBEsol": -21.0, "RPBE": -20.0}, {"member": "O", "note": "It has moments in r²SCAN, unlike the bulk in these runs. r²SCAN tends to overestimate a metal's moments, so they may be too large or spurious. The methods differ by over half on the largest moment, which is part of their spread.", "r²SCAN": -24.0, "PBEsol": -27.0, "RPBE": -26.0}], "agreement": {"margin": 3.0, "all methods": {"on_each_member's_sign": {"agree": 5, "disagree": 0}, "on_each_pair's_order": {"agree": 4, "disagree": 0, "too_close_to_tell": 6}}, "PBEsol against r²SCAN": {"on_each_member's_sign": {"agree": 5, "disagree": 0}, "on_each_pair's_order": {"agree": 4, "disagree": 0, "too_close_to_tell": 6}, "mean_difference": -0.6, "mean_absolute_difference_as_percent_of_the_mean_size": 7.1, "mean_absolute_difference_in_changes_between_members_as_percent_of_their_mean_size": 70.6}, "RPBE against r²SCAN": {"on_each_member's_sign": {"agree": 5, "disagree": 0}, "on_each_pair's_order": {"agree": 4, "disagree": 0, "too_close_to_tell": 6}, "mean_difference": 1.0, "mean_absolute_difference_as_percent_of_the_mean_size": 11.2, "mean_absolute_difference_in_changes_between_members_as_percent_of_their_mean_size": 94.1}}}]}